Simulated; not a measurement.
{"formula": "Nb4SiSe8", "space_group": "R3m", "property": "magnetic ground state among collinear orders", "method": {"name": "r²SCAN", "program": "dft", "known_error": "On insulators without a U in our tests, it told rightly whether a magnet has a net moment or is an antiferromagnet in 124 of 135, missed measured ordered moments by 0.4 μB on average, and gave an order to 9 of 22 that really have none. Its competing phases and elements may have used any of our builds. Put on one zero, their energies agreed within 0.13 meV per atom in nine of ten, but about one magnetic run in fifty ended in another state."}, "notes": ["The moments are spins alone, and a site's is that within a sphere whose radius is about 0.4 of its atom's shortest bond.", "A label such as Nb2 counts that element's sites, in the structure's order."], "caution": "Some of these results are doubtful; see the notes after them.", "values": {"magnetic_order": "antiferromagnetic", "kind_of_order_is_decided_in_this_method": true, "net_moment_μB_per_formula_unit": 0.0, "site_moments_μB": {"Nb2": [0.44, -0.44], "Nb1": [0.08, -0.08]}, "list_of_orders": [{"order": "the ground state's order (spins opposed in all of the Nb2–Nb2 pairs at 6.35 Å)", "energy_meV_per_magnetic_atom": -2.6}, {"order": "parallel spins", "energy_meV_per_magnetic_atom": 0}]}, "structure": {"cell": {"a": 7.468, "c": 17.825}, "sites": [["Nb", "3a", 0, 0, 0], ["Nb", "9b", 0.1397, 0.8603, 0.8764], ["Si", "3a", 0, 0, 0.4119], ["Se", "3a", 0, 0, 0.2792], ["Se", "3a", 0, 0, 0.776], ["Se", "9b", 0.1496, 0.8504, 0.6163], ["Se", "9b", 0.1591, 0.8409, 0.116]], "relaxed_in": "r²SCAN", "starting_structure": "a guess, made by putting other elements into a structure that a learned potential had relaxed, and scaling its cell"}, "ground_state": {"method": "r²SCAN", "program": "dft", "energy_above_hull_meV_per_atom": 62}, "notes_on_the_results": {"notes": ["By their coarse meshes of k-points, the list's energies can be several meV off.", "The crystal's relaxation began in space group F-43m with 13 atoms in the primitive cell, and didn't keep that symmetry.", "Spins are parallel out to 4.34 Å, and opposed in all of the Nb2–Nb2 pairs at 6.35 Å and in none at 6.50 Å. The spins form alternating (001) layers, 5.9 Å apart. In the usual cubic axes of the undistorted crystal, they are (111) layers.", "This is the lowest state found from 18 collinear starts. The list's distances and energies, per magnetic atom, are from rougher runs with fewer k-points, on one structure close to the final one. With the two compared states relaxed and with the full k-points, this state lies 2.7 meV per magnetic atom below parallel spins. The atoms that count as magnetic here are 3/4 of the Nb.", "The starting structure's symmetry leaves electrons in a partly filled degenerate level, so strains that split it were tried too, and led to this state. Parallel spins weren't found with the same distortion, so the small difference between the two may hold more than a coupling of the spins.", "Without a U, the gap in r²SCAN of a compound with moments on an open d shell can be several times too narrow."]}}